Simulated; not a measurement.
{"material": "P6₃/mmc Ti₂GaN(0001) on Ia-3 Ho₂O₃(100)", "family": "metals on semiconductors and insulators", "design": {"substrate": "Ho2O3", "film": "Ti2GaN", "fit": 1}, "method": "One abrupt interface between two stoichiometric slabs in vacuum, at 0 K, with the film strained to the substrate. Indices are on the axes of each space group's standard setting. Each crystal was relaxed beforehand in r²SCAN+rVV10 in VASP. The learned potential PET-MAD ranked its faces and endings, and with D3 chose the arrangement, and but for magnetic metals and some other magnets set the film's thinning and inner displacements and each slab's far face, which DFT holds as they are. r²SCAN+rVV10 in our DFT code (PAW, 480 eV, dipole correction) relaxed up to 6 Å on each side of the interface, and the same atoms of each slab alone, for up to three pairs of endings. The values are those of the pair with the highest work of separation less the cost of its two cuts, which is the potential's less what the bare slabs gain in DFT. Band edges are those of the unstrained bulk crystals in HSE06, plus any spin–orbit shift from r²SCAN in VASP, lined up by the atoms' potentials in each slab's middle, and followed to the interface along any field there.", "check_against_measurements": {"summary": "The barriers were compared with published measurements on 249 pairs, whatever face was measured and with a pair's two barriers related by its measured gap, and were 0.45 eV off for electrons and 0.53 for holes (root mean square), with the largest misses on wide gaps. Their differences between two substrates under one metal beat predicting none, though for electrons only narrowly without the gaps of over 5 eV, but those between two metals on one substrate didn't: they were 0.44 eV off against 0.38, though 70% of those measured at 0.2 eV or more had the right sign. The works were compared with those of 62 pairs, mostly from liquid drops on ceramics or glass and then raised by 28% (the median by which the solid metals' calculated surface energies exceed their liquids' measured surface tensions), and were 0.76 J/m² too high on average, most of all on nitrides, SiC and diamond, and their differences were worse than predicting none (1.04 against 0.54 J/m²). The dipole is unchecked. Where two metals' barriers were calculated to differ by 0.65 eV or more, the measured difference was typically a third of that, so a ranking of metals is the calculation's, and may not hold in real contacts. The 25 electron barriers that were calculated at 0.6 eV or less, with 1.5 eV or more for holes, were 0.5 eV too low on average. About a fifth of the library was added after this comparison: most of its magnets, ordered alloys and semimetals, every crystal of over 24 atoms, and those with Pr, Nd or a noble gas. Eleven electron barriers with those metals, seven of them Cr's, were then 0.77 eV off, or 0.43 without Cr on BN, which was 2.2 eV too low. Three more were stopped unfinished.", "properties": {"electron barrier": {"bar": "missed, with an error in a change of substrate of 0.63 eV, against a bar of 0.40 and 1.31 for predicting no change", "least_change_taken_as_resolved": "0.65 eV"}, "hole barrier": {"bar": "missed, with an error in a change of substrate of 0.80 eV, against a bar of 0.40 and 1.71 for predicting no change", "least_change_taken_as_resolved": "0.8 eV"}}, "failed": {"a barrier's change between two metals on one substrate": "an error of 0.44 eV, against a bar of 0.40 and 0.38 for predicting no change", "work of separation": "an error in a change of 1.04 J/m², against a bar of 0.45 and 0.54 for predicting no change"}}, "known_limit": "Against measurements of liquid metals on crystals with a gap, this method's works of separation did worse than predicting no change. They are those of ideal, clean faces, and can be many times the measured ones, above all on diamond, SiC and nitrides. Where our DFT code holds a lanthanide's 4f shell in the core, it uses pslibrary's PAW files with an added f projector. That projector was set by agreement with VASP, so a repeat in VASP isn't wholly independent.", "warnings": ["The 4f electrons of Ho are held in the core, as for a trivalent atom, by pslibrary's PAW files with an added f projector that was set by agreement with VASP.", "Only those faces of Ho₂O₃ that have small cells were tried, so it may have one of lower energy.", "Nothing tests how far the two crystals would react in time, or whether this interface could be grown. Other faces, endings or oxygen contents can give very different values."], "caution": "Some of these results are doubtful; see the notes after them.", "substrate": {"formula": "Ho2O3", "space_group": "Ia-3", "lattice_lengths_A": [10.5, 10.5, 10.5], "face": "(100)", "cells_in_the_ending": 1, "outer_planes_before_relaxing": "O₂, Ho₂ at 1.3 Å, Ho₂ at 1.6 Å, O₆ at 2.4 Å (the cut goes through a plane of O₈, and leaves it partly filled, with O₂)", "on_the_relaxed_bare_face": "each element's outermost atom lies at a depth of 0.0 Å for O and 1.1 Å for Ho", "hse06_gap_eV": 5.54, "r2scan_rvv10_gap_without_spin_orbit_coupling_eV": 4.48, "spin_orbit_coupling_included": true, "bare_ionisation_energy_eV": 7.54, "bare_electron_affinity_eV": 2.01}, "film": {"formula": "Ti2GaN", "space_group": "P6_3/mmc", "lattice_lengths_A": [2.993, 2.993, 13.243], "face": "(0001)", "cells_in_the_ending": 1, "outer_planes_before_relaxing": "Ti, N at 1.2 Å, Ti at 2.3 Å", "on_the_relaxed_bare_face": "each element's outermost atom lies at a depth of 0.0 Å for Ti, 1.2 Å for N and 4.5 Å for Ga", "note": "The lattice lengths are the unstrained crystal's, and the bare levels the strained film's.", "bare_work_function_eV": 4.89}, "fit": "15 cells of Ti₂GaN(0001) on 1 of Ho₂O₃(100), with [7-5-20] along [001], in 110.2 Å² and 280 atoms; the film is strained by −0.8% and −4.5% in the plane and +1.5% along its normal", "values": {"electron_barrier_eV": 1.75, "hole_barrier_eV": 3.79, "work_of_separation_J_per_m2": 1.91, "shortest_distance_across_A": 1.99, "interface_dipole_eV": 1.13}, "standard_errors": {}, "definitions": {"electron_barrier_eV": "The substrate's conduction edge less the Fermi level.", "hole_barrier_eV": "The Fermi level less the substrate's valence edge.", "work_of_separation_J_per_m2": "The energy to part the interface into two relaxed slabs, with the film still strained.", "shortest_distance_across_A": "The shortest distance between an atom of the substrate and one of the film.", "interface_dipole_eV": "How far joining raises the film's levels against the substrate's, from where a common vacuum level puts them."}, "search": ["the learned potential PET-MAD, with D3's dispersion, relaxed 96 placings of 4 pairs of endings, and has a work of separation of 2.08 J/m² for this one", "Ho₂O₃ ends, before relaxing and in one cell of its face, in O₂, Ho₂ at 1.3 Å, Ho₂ at 1.6 Å, O₆ at 2.4 Å (the cut goes through a plane of O₈, and leaves it partly filled, with O₂)", "Ti₂GaN ends, before relaxing and in one cell of its face, in Ti, N at 1.2 Å, Ti at 2.3 Å", "the potential has no spin, and was given Y in place of Ho"], "other_endings": ["in the same DFT with Ho₂O₃ ending in O, Ho₂ at 1.3 Å, Ho₂ at 1.6 Å, O₇ at 2.5 Å (the cut goes through a plane of O₈, and leaves it partly filled, with O), which ranks 0.60 J/m² behind: electron barrier 3.82 eV, hole barrier 1.72 eV, dipole +1.09 eV and work of separation 1.47 J/m², with a bare ionisation energy of 5.51 eV for Ho₂O₃ and Ti–O nearest across (its joined cell's furthest atom, of O, moved 0.94 Å; less sure, for states deep in a bare slab's gap and a rearranged bare slab)", "in the same DFT with Ti₂GaN ending in Ga, Ti at 2.2 Å, which ranks 0.90 J/m² behind: electron barrier 1.83 eV, hole barrier 3.71 eV, dipole +0.40 eV and work of separation 1.02 J/m², with a bare work function of 4.24 eV for Ti₂GaN and Ga–O nearest across (its joined cell's furthest atom, of O, moved 0.58 Å)"], "bonding": "shortest distance across 1.99 Å (Ti–O, the film's atom first); contacts within 1.17 times their covalent radii and 0.7 Å of both atoms' shortest: Ti–O 5.4 per nm² at 1.99–2.12 Å, Ti–Ho 3.6 per nm² at 3.04–3.69 Å", "structure": {"cell_A": [[10.5, 0.0, 0.0], [0.0, 10.5, 0.0], [0.0, 0.0, 50.4]], "symbols": "O O Ho Ho Ho Ho O O O O O O O O O O Ho Ho Ho Ho Ho Ho Ho Ho O O O O O O O O O O O O Ho Ho Ho Ho Ho Ho Ho Ho O O O O O O O O O O O O Ho Ho Ho Ho Ho Ho Ho Ho O O O O O O O O O O O O Ho Ho Ho Ho Ho Ho Ho Ho O O O O O O O O O O O O Ho Ho Ho Ho Ho Ho Ho Ho O O O O O O O O O O O O Ho Ho Ho Ho Ho Ho Ho Ho O O O O O O O O O O O O Ho Ho Ho Ho Ho Ho Ho Ho O O O O O O O O O O Ho Ho Ho Ho O O Ga Ti N Ti Ga Ti N Ti Ga Ti N Ti Ga Ti N Ti Ga Ti N Ti Ga Ti N Ti Ga Ti N Ti Ga Ti N Ti Ga Ti N Ti Ga Ti N Ti Ga Ti N Ti Ga Ti N Ti Ga Ti N Ti Ga Ti N Ti Ga Ti N Ti Ga Ti N Ti Ga Ti N Ti Ga Ti N Ti Ga Ti N Ti Ga Ti N Ti Ga Ti N Ti Ga Ti N Ti Ga Ti N Ti Ga Ti N Ti Ga Ti N Ti Ga Ti N Ti Ga Ti N Ti Ga Ti N Ti Ga Ti N Ti Ga Ti N Ti", "substrate_atoms": 160, "positions_from_the_learned_potential_A": [[8.85, 6.67, 7.11], [3.6, 9.08, 7.11], [4.66, 7.72, 8.27], [9.91, 8.03, 8.27], [2.77, 10.4, 8.55], [8.02, 5.36, 8.55], [1.24, 8.83, 9.29], [9.36, 3.8, 9.42], [6.49, 6.92, 9.29], [4.11, 1.45, 9.42], [3.59, 6.32, 9.48], [8.84, 9.43, 9.48], [6.58, 4.08, 9.82], [1.33, 1.18, 9.82], [9.35, 6.61, 9.87], [4.09, 9.14, 9.87], [7.81, 7.96, 10.84], [7.98, 2.77, 10.76], [2.74, 2.49, 10.76], [2.55, 7.79, 10.84], [5.15, 0.3, 10.9], [10.4, 4.95, 10.9], [0.03, 10.23, 10.78], [5.27, 5.52, 10.78], [9.38, 1.3, 11.9], [4.13, 3.96, 11.9], [6.36, 9.26, 11.94], [1.11, 6.5, 11.94], [3.66, 1.14, 12.24], [1.59, 9.36, 12.22], [6.84, 6.39, 12.22], [8.91, 4.12, 12.24], [3.96, 6.82, 12.35], [6.53, 1.61, 12.14], [9.21, 8.94, 12.35], [1.27, 3.64, 12.14], [2.63, 5.23, 13.14], [7.88, 0.02, 13.14], [10.2, 2.61, 13.48], [0.32, 7.91, 13.5], [5.57, 7.84, 13.5], [4.94, 2.64, 13.48], [7.87, 5.25, 13.86], [2.62, 0.0, 13.86], [6.51, 3.66, 14.66], [3.98, 8.91, 14.66], [1.26, 1.59, 14.66], [9.23, 6.84, 14.66], [6.84, 9.36, 14.78], [8.91, 1.14, 14.78], [3.66, 4.11, 14.78], [1.59, 6.39, 14.78], [1.14, 9.23, 15.11], [6.39, 6.51, 15.11], [4.11, 1.26, 15.11], [9.36, 3.98, 15.11], [2.62, 2.62, 16.14], [2.62, 7.87, 16.14], [7.87, 7.87, 16.14], [7.87, 2.62, 16.14], [0.0, 5.59, 16.14], [5.25, 10.16, 16.14], [5.25, 4.91, 16.14], [0.0, 0.34, 16.14], [4.11, 6.51, 17.17], [9.36, 9.23, 17.17], [1.14, 3.98, 17.17], [6.39, 1.26, 17.17], [8.91, 6.39, 17.5], [6.84, 4.11, 17.5], [1.59, 1.14, 17.5], [3.66, 9.36, 17.5], [9.23, 1.59, 17.63], [1.26, 6.84, 17.63], [3.98, 3.66, 17.63], [6.51, 8.91, 17.63], [7.87, 0.0, 18.43], [2.62, 5.25, 18.43], [4.91, 7.87, 18.77], [5.59, 2.62, 18.77], [0.34, 2.62, 18.77], [10.16, 7.87, 18.77], [2.62, 0.0, 19.11], [7.87, 5.25, 19.11], [1.26, 8.91, 19.91], [9.23, 3.66, 19.91], [6.51, 6.84, 19.91], [3.98, 1.59, 19.91], [1.59, 4.11, 20.03], [3.66, 6.39, 20.03], [8.91, 9.36, 20.03], [6.84, 1.14, 20.03], [6.39, 3.98, 20.36], [1.14, 1.26, 20.36], [9.36, 6.51, 20.36], [4.11, 9.23, 20.36], [7.87, 7.87, 21.39], [7.87, 2.62, 21.39], [2.62, 2.62, 21.39], [2.62, 7.87, 21.39], [5.25, 0.34, 21.39], [0.0, 4.91, 21.39], [0.0, 10.16, 21.39], [5.25, 5.59, 21.39], [9.36, 1.26, 22.42], [4.11, 3.98, 22.42], [6.39, 9.23, 22.42], [1.14, 6.51, 22.42], [3.66, 1.14, 22.75], [1.59, 9.36, 22.75], [6.84, 6.39, 22.75], [8.91, 4.11, 22.75], [3.98, 6.84, 22.88], [6.51, 1.59, 22.88], [9.23, 8.91, 22.88], [1.26, 3.66, 22.88], [2.64, 5.22, 23.67], [7.89, 0.03, 23.67], [10.18, 2.6, 24.03], [0.3, 7.86, 24.02], [5.56, 7.88, 24.02], [4.93, 2.65, 24.03], [7.89, 5.26, 24.38], [2.63, 10.49, 24.38], [6.55, 3.67, 25.18], [4.01, 8.94, 25.39], [1.29, 1.58, 25.17], [9.25, 6.82, 25.42], [6.85, 9.39, 25.32], [8.89, 1.15, 25.31], [3.64, 4.1, 25.3], [1.59, 6.35, 25.31], [1.13, 9.19, 25.59], [6.38, 6.55, 25.6], [4.16, 1.28, 25.65], [9.42, 3.98, 25.66], [2.66, 2.58, 26.7], [2.53, 7.77, 26.69], [7.76, 7.96, 26.71], [7.92, 2.68, 26.71], [0.13, 5.53, 26.69], [5.38, 10.23, 26.67], [5.23, 4.99, 26.68], [10.47, 0.23, 26.67], [3.95, 6.46, 27.67], [9.18, 9.27, 27.68], [1.2, 3.94, 27.92], [6.44, 1.3, 27.86], [6.86, 4.2, 28.0], [1.62, 1.04, 27.96], [9.26, 1.58, 28.19], [1.21, 6.78, 28.09], [4.02, 3.65, 28.16], [6.43, 8.99, 28.13], [7.88, 10.39, 29.0], [2.64, 5.36, 29.01], [5.72, 2.89, 29.24], [0.49, 2.3, 29.23], [0.87, 5.58, 30.87], [7.14, 1.45, 30.83], [4.33, 2.14, 43.29], [5.49, 0.97, 41.11], [5.97, 2.59, 39.93], [4.34, 2.12, 38.74], [5.51, 0.95, 36.59], [4.34, 2.11, 34.44], [5.97, 2.6, 33.27], [5.53, 0.98, 32.06], [1.53, 2.84, 43.29], [2.69, 1.67, 41.11], [3.17, 3.29, 39.93], [1.54, 2.82, 38.74], [2.71, 1.65, 36.59], [1.55, 2.82, 34.46], [3.17, 3.28, 33.29], [2.72, 1.67, 32.08], [9.23, 3.54, 43.29], [10.39, 2.37, 41.11], [0.37, 3.99, 39.93], [9.24, 3.52, 38.74], [10.41, 2.35, 36.59], [9.22, 3.54, 34.45], [0.36, 4.0, 33.3], [10.39, 2.36, 32.24], [5.03, 9.84, 43.29], [6.19, 8.67, 41.11], [6.67, 10.29, 39.93], [5.04, 9.82, 38.74], [6.21, 8.65, 36.59], [5.04, 9.82, 34.41], [6.66, 10.29, 33.26], [6.2, 8.65, 32.06], [2.23, 0.04, 43.29], [3.39, 9.37, 41.11], [3.87, 0.49, 39.93], [2.24, 0.02, 38.74], [3.41, 9.35, 36.59], [2.23, 0.02, 34.42], [3.86, 0.49, 33.25], [3.4, 9.37, 32.07], [9.93, 0.74, 43.29], [0.59, 10.07, 41.11], [1.07, 1.19, 39.93], [9.94, 0.72, 38.74], [0.61, 10.05, 36.59], [9.94, 0.71, 34.45], [1.07, 1.19, 33.29], [0.57, 10.07, 32.04], [7.13, 1.44, 43.29], [8.29, 0.27, 41.11], [8.77, 1.89, 39.93], [7.14, 1.42, 38.74], [8.31, 0.25, 36.59], [7.13, 1.42, 34.45], [8.76, 1.9, 33.31], [8.27, 0.3, 32.13], [5.73, 7.04, 43.29], [6.89, 5.87, 41.11], [7.37, 7.49, 39.93], [5.74, 7.02, 38.74], [6.91, 5.85, 36.59], [5.75, 7.02, 34.41], [7.37, 7.5, 33.22], [6.91, 5.83, 32.05], [2.93, 7.74, 43.29], [4.09, 6.57, 41.11], [4.57, 8.19, 39.93], [2.94, 7.72, 38.74], [4.11, 6.55, 36.59], [2.93, 7.72, 34.41], [4.57, 8.2, 33.25], [4.11, 6.57, 32.1], [0.13, 8.44, 43.29], [1.29, 7.27, 41.11], [1.77, 8.89, 39.93], [0.14, 8.42, 38.74], [1.31, 7.25, 36.59], [0.15, 8.41, 34.39], [1.76, 8.9, 33.22], [1.29, 7.21, 32.0], [7.83, 9.14, 43.29], [8.99, 7.97, 41.11], [9.47, 9.59, 39.93], [7.84, 9.12, 38.74], [9.01, 7.95, 36.59], [7.84, 9.11, 34.42], [9.47, 9.59, 33.25], [8.98, 7.99, 32.04], [3.63, 4.94, 43.29], [4.79, 3.77, 41.11], [5.27, 5.39, 39.93], [3.64, 4.92, 38.74], [4.81, 3.75, 36.59], [3.63, 4.93, 34.44], [5.27, 5.4, 33.26], [4.77, 3.78, 32.17], [0.83, 5.64, 43.29], [1.99, 4.47, 41.11], [2.47, 6.09, 39.93], [0.84, 5.62, 38.74], [2.01, 4.45, 36.59], [0.83, 5.63, 34.43], [2.46, 6.1, 33.25], [1.97, 4.47, 32.12], [8.53, 6.34, 43.29], [9.69, 5.17, 41.11], [10.17, 6.79, 39.93], [8.54, 6.32, 38.74], [9.71, 5.15, 36.59], [8.54, 6.33, 34.38], [10.17, 6.79, 33.2], [9.75, 5.15, 31.99], [6.43, 4.24, 43.29], [7.59, 3.07, 41.11], [8.07, 4.69, 39.93], [6.44, 4.22, 38.74], [7.61, 3.05, 36.59], [6.44, 4.23, 34.43], [8.06, 4.7, 33.25], [7.6, 3.03, 32.07]], "relaxed_positions_A": [[8.85, 6.67, 7.11], [3.6, 9.08, 7.11], [4.66, 7.72, 8.27], [9.91, 8.03, 8.27], [2.77, 10.4, 8.55], [8.02, 5.36, 8.55], [1.24, 8.83, 9.29], [9.36, 3.8, 9.42], [6.49, 6.92, 9.29], [4.11, 1.45, 9.42], [3.59, 6.32, 9.48], [8.84, 9.43, 9.48], [6.58, 4.08, 9.82], [1.33, 1.18, 9.82], [9.35, 6.61, 9.87], [4.09, 9.14, 9.87], [7.81, 7.96, 10.84], [7.98, 2.77, 10.76], [2.74, 2.49, 10.76], [2.55, 7.79, 10.84], [5.15, 0.3, 10.9], [10.4, 4.95, 10.9], [0.03, 10.23, 10.78], [5.27, 5.52, 10.78], [9.38, 1.3, 11.9], [4.13, 3.96, 11.9], [6.36, 9.26, 11.94], [1.11, 6.5, 11.94], [3.66, 1.14, 12.24], [1.59, 9.36, 12.22], [6.84, 6.39, 12.22], [8.91, 4.12, 12.24], [3.96, 6.82, 12.35], [6.53, 1.61, 12.14], [9.21, 8.94, 12.35], [1.27, 3.64, 12.14], [2.63, 5.23, 13.14], [7.88, 0.02, 13.14], [10.2, 2.61, 13.48], [0.32, 7.91, 13.5], [5.57, 7.84, 13.5], [4.94, 2.64, 13.48], [7.87, 5.25, 13.86], [2.62, 0.0, 13.86], [6.51, 3.66, 14.66], [3.98, 8.91, 14.66], [1.26, 1.59, 14.66], [9.23, 6.84, 14.66], [6.84, 9.36, 14.78], [8.91, 1.14, 14.78], [3.66, 4.11, 14.78], [1.59, 6.39, 14.78], [1.14, 9.23, 15.11], [6.39, 6.51, 15.11], [4.11, 1.26, 15.11], [9.36, 3.98, 15.11], [2.62, 2.62, 16.14], [2.62, 7.87, 16.14], [7.87, 7.87, 16.14], [7.87, 2.62, 16.14], [0.0, 5.59, 16.14], [5.25, 10.16, 16.14], [5.25, 4.91, 16.14], [0.0, 0.34, 16.14], [4.11, 6.51, 17.17], [9.36, 9.23, 17.17], [1.14, 3.98, 17.17], [6.39, 1.26, 17.17], [8.91, 6.39, 17.5], [6.84, 4.11, 17.5], [1.59, 1.14, 17.5], [3.66, 9.36, 17.5], [9.23, 1.59, 17.63], [1.26, 6.84, 17.63], [3.98, 3.66, 17.63], [6.51, 8.91, 17.63], [7.87, 0.0, 18.43], [2.62, 5.25, 18.43], [4.91, 7.87, 18.77], [5.59, 2.62, 18.77], [0.34, 2.62, 18.77], [10.16, 7.87, 18.77], [2.62, 0.0, 19.11], [7.87, 5.25, 19.11], [1.26, 8.91, 19.91], [9.23, 3.66, 19.91], [6.51, 6.84, 19.91], [3.98, 1.59, 19.91], [1.59, 4.11, 20.03], [3.66, 6.39, 20.03], [8.91, 9.36, 20.03], [6.84, 1.14, 20.03], [6.39, 3.98, 20.36], [1.14, 1.26, 20.36], [9.36, 6.51, 20.36], [4.11, 9.23, 20.36], [7.87, 7.87, 21.39], [7.87, 2.62, 21.39], [2.62, 2.62, 21.39], [2.62, 7.87, 21.39], [5.25, 0.34, 21.39], [0.0, 4.91, 21.39], [0.0, 10.16, 21.39], [5.25, 5.59, 21.39], [9.36, 1.26, 22.42], [4.11, 3.98, 22.42], [6.39, 9.23, 22.42], [1.14, 6.51, 22.42], [3.66, 1.14, 22.75], [1.59, 9.36, 22.75], [6.84, 6.39, 22.75], [8.91, 4.11, 22.75], [3.98, 6.84, 22.88], [6.51, 1.59, 22.88], [9.23, 8.91, 22.88], [1.26, 3.66, 22.88], [2.64, 5.22, 23.66], [7.88, 0.02, 23.66], [10.17, 2.61, 24.02], [0.31, 7.87, 24.02], [5.56, 7.88, 24.02], [4.92, 2.64, 24.02], [7.89, 5.26, 24.38], [2.63, 10.49, 24.38], [6.54, 3.68, 25.11], [4.0, 8.93, 25.35], [1.29, 1.58, 25.11], [9.25, 6.82, 25.37], [6.84, 9.38, 25.27], [8.89, 1.16, 25.25], [3.64, 4.09, 25.26], [1.59, 6.36, 25.27], [1.13, 9.2, 25.55], [6.38, 6.54, 25.56], [4.15, 1.27, 25.61], [9.41, 3.98, 25.61], [2.67, 2.58, 26.66], [2.51, 7.77, 26.67], [7.75, 7.98, 26.69], [7.91, 2.67, 26.64], [0.13, 5.54, 26.64], [5.37, 10.21, 26.63], [5.23, 4.97, 26.64], [10.47, 0.27, 26.61], [3.9, 6.41, 27.56], [9.15, 9.34, 27.54], [1.21, 3.94, 27.83], [6.45, 1.31, 27.75], [6.85, 4.15, 27.89], [1.59, 1.08, 27.88], [9.26, 1.62, 28.09], [1.2, 6.75, 28.02], [4.03, 3.63, 28.11], [6.45, 9.02, 28.05], [7.87, 10.44, 28.89], [2.62, 5.34, 28.92], [5.74, 2.87, 29.14], [0.46, 2.31, 29.13], [0.95, 5.61, 30.75], [7.11, 1.45, 30.68], [4.38, 2.14, 43.21], [5.55, 0.97, 41.02], [6.02, 2.59, 39.84], [4.39, 2.12, 38.66], [5.56, 0.95, 36.5], [4.38, 2.11, 34.32], [6.01, 2.6, 33.15], [5.58, 0.99, 31.95], [1.58, 2.84, 43.21], [2.75, 1.67, 41.02], [3.22, 3.29, 39.84], [1.59, 2.82, 38.66], [2.76, 1.65, 36.5], [1.59, 2.83, 34.35], [3.2, 3.28, 33.17], [2.74, 1.7, 31.97], [9.28, 3.54, 43.21], [10.45, 2.37, 41.02], [0.42, 3.99, 39.84], [9.29, 3.52, 38.66], [10.46, 2.35, 36.5], [9.26, 3.55, 34.32], [0.4, 4.01, 33.17], [10.45, 2.35, 32.12], [5.08, 9.84, 43.21], [6.25, 8.67, 41.02], [6.72, 10.29, 39.84], [5.09, 9.82, 38.66], [6.26, 8.65, 36.5], [5.08, 9.83, 34.3], [6.7, 10.29, 33.12], [6.24, 8.65, 31.94], [2.28, 0.04, 43.21], [3.45, 9.37, 41.02], [3.92, 0.49, 39.84], [2.29, 0.02, 38.66], [3.46, 9.35, 36.5], [2.29, 0.02, 34.31], [3.9, 0.49, 33.12], [3.45, 9.37, 31.96], [9.98, 0.74, 43.21], [0.65, 10.07, 41.02], [1.12, 1.19, 39.84], [9.99, 0.72, 38.66], [0.66, 10.05, 36.5], [9.97, 0.71, 34.34], [1.13, 1.18, 33.18], [0.62, 10.1, 31.95], [7.18, 1.44, 43.21], [8.35, 0.27, 41.02], [8.82, 1.89, 39.84], [7.19, 1.42, 38.66], [8.36, 0.25, 36.5], [7.17, 1.42, 34.33], [8.8, 1.91, 33.18], [8.33, 0.32, 31.99], [5.78, 7.04, 43.21], [6.95, 5.87, 41.02], [7.42, 7.49, 39.84], [5.79, 7.02, 38.66], [6.96, 5.85, 36.5], [5.79, 7.04, 34.31], [7.42, 7.5, 33.11], [6.94, 5.84, 31.94], [2.98, 7.74, 43.21], [4.15, 6.57, 41.02], [4.62, 8.19, 39.84], [2.99, 7.72, 38.66], [4.16, 6.55, 36.5], [2.97, 7.74, 34.3], [4.61, 8.21, 33.12], [4.16, 6.57, 32.0], [0.18, 8.44, 43.21], [1.35, 7.27, 41.02], [1.82, 8.89, 39.84], [0.19, 8.42, 38.66], [1.36, 7.25, 36.5], [0.19, 8.43, 34.28], [1.81, 8.91, 33.09], [1.34, 7.22, 31.88], [7.88, 9.14, 43.21], [9.05, 7.97, 41.02], [9.52, 9.59, 39.84], [7.89, 9.12, 38.66], [9.06, 7.95, 36.5], [7.88, 9.13, 34.31], [9.52, 9.6, 33.12], [9.01, 8.01, 31.95], [3.68, 4.94, 43.21], [4.85, 3.77, 41.02], [5.32, 5.39, 39.84], [3.69, 4.92, 38.66], [4.86, 3.75, 36.5], [3.68, 4.93, 34.34], [5.33, 5.41, 33.15], [4.79, 3.8, 32.05], [0.88, 5.64, 43.21], [2.05, 4.47, 41.02], [2.52, 6.09, 39.84], [0.89, 5.62, 38.66], [2.06, 4.45, 36.5], [0.88, 5.65, 34.3], [2.51, 6.12, 33.14], [2.01, 4.47, 32.0], [8.58, 6.34, 43.21], [9.75, 5.17, 41.02], [10.22, 6.79, 39.84], [8.59, 6.32, 38.66], [9.76, 5.15, 36.5], [8.59, 6.33, 34.27], [10.21, 6.8, 33.08], [9.81, 5.15, 31.88], [6.48, 4.24, 43.21], [7.65, 3.07, 41.02], [8.12, 4.69, 39.84], [6.49, 4.22, 38.66], [7.66, 3.05, 36.5], [6.49, 4.23, 34.32], [8.11, 4.71, 33.1], [7.65, 3.03, 31.94]], "largest_force_eV_per_A": 0.042}, "notes_on_the_results": {"warnings": ["Ho₂O₃'s bare levels, and so the dipole, are those of its partly filled plane, and may be far from a real surface's. So may the line-up, where the crystals hardly bond.", "The joined cell has rearranged, moving an atom of O in Ho₂O₃ by 1.6 Å, and another search could end elsewhere.", "The crystals have begun to react or mix, and the values include that. These atoms have lost at least half of their shortest bonds to their own crystal, and are bonded to the other: 1 O of Ho₂O₃ (from Ho to Ti)."]}, "run_times": ["structure search with the learned potential PET-MAD and D3 (280 atoms): 1,015 s on 16 vCPUs (AMD EPYC).", "r²SCAN+rVV10 potentials and edges of a bulk crystal in our DFT code (40 atoms): 13 s on 16 vCPUs (Intel Xeon).", "HSE06 band edges of a bulk crystal in our DFT code (40 atoms): 229 s on 60 vCPUs (Intel Xeon).", "r²SCAN+rVV10 relaxation of a slab in our DFT code, 7 runs (120 to 280 atoms): 148 to 3,094 s each on 16 vCPUs (AMD EPYC, Intel Xeon).", "r²SCAN+rVV10 single point of a slab in our DFT code, 3 runs (280 atoms): 804 to 1,449 s each on 60 vCPUs (AMD EPYC, Intel Xeon).", "r²SCAN+rVV10 single point of a slab in our DFT code, 4 runs (120 to 160 atoms): 56 to 344 s each on 16 vCPUs (AMD EPYC)."]}